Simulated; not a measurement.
{"material": "P3₁21 Te(10-10) on P6₃mc InN(10-10)", "family": "junctions of semiconductors and insulators", "design": {"substrate": "InN", "film": "Te", "fit": 1}, "method": "One abrupt interface between two stoichiometric slabs in vacuum, at 0 K, with the film strained to the substrate. Indices are on the axes of each space group's standard setting. Each crystal was relaxed beforehand in r²SCAN+rVV10 in VASP. The learned potential PET-MAD ranked its faces and endings, and with D3 chose the arrangement, and but for magnetic metals and some other magnets set the film's thinning and inner displacements and each slab's far face, which DFT holds as they are. r²SCAN+rVV10 in our DFT code (PAW, 480 eV, dipole correction) relaxed up to 6 Å on each side of the interface, and the same atoms of each slab alone, for up to three pairs of endings. The values are those of the pair with the highest work of separation less the cost of its two cuts, which is the potential's less what the bare slabs gain in DFT. Band edges are those of the unstrained bulk crystals in HSE06, plus any spin–orbit shift from r²SCAN in VASP, lined up by the atoms' potentials in each slab's middle, and followed to the interface along any field there.", "check_against_measurements": {"summary": "The valence offsets were compared with published measurements on 103 pairs, whatever face was measured, and the conduction offsets on 40, many of them derived from measured gaps. They were 0.91 and 0.93 eV off (root mean square). Half of the valence offsets were within 0.38 eV, but 19 missed by over 1 eV, and the worst by 3.9 eV. Sorted afterwards, those with a face that is said to be made neutral by a partly filled plane, or with a warning of a field, did no better than predicting no change, and those with a gap of over 6 eV were about 1.2 eV off. The work and the dipole are unchecked. About a fifth of the library was added after this comparison: most of its magnets, ordered alloys and semimetals, every crystal of over 24 atoms, and those with Pr, Nd or a noble gas.", "properties": {"valence offset": {"bar": "missed, with a mean error in a change of 0.92 eV, against a bar of 0.35 and 1.76 for predicting no change", "least_change_taken_as_resolved": "0.95 eV"}, "conduction offset": {"bar": "missed, with a mean error in a change of 0.70 eV, against a bar of 0.35 and 1.42 for predicting no change", "least_change_taken_as_resolved": "0.95 eV"}}}, "warnings": ["Nothing tests how far the two crystals would react in time, or whether this interface could be grown. Other faces, endings or oxygen contents can give very different values."], "caution": "Some of these results are doubtful; see the notes after them.", "substrate": {"formula": "InN", "space_group": "P6_3mc", "lattice_lengths_A": [3.54, 3.54, 5.723], "face": "(10-10)", "cells_in_the_ending": 1, "outer_planes_before_relaxing": "InN, InN at 1.0 Å", "on_the_relaxed_bare_face": "each element's outermost atom lies at a depth of 0.0 Å for N and 0.3 Å for In", "hse06_gap_eV": 0.68, "r2scan_rvv10_gap_without_spin_orbit_coupling_eV": 0.04, "spin_orbit_coupling_included": true, "bare_ionisation_energy_eV": 5.9, "bare_electron_affinity_eV": 5.21}, "film": {"formula": "Te", "space_group": "P3_121", "lattice_lengths_A": [4.467, 4.467, 5.95], "face": "(10-10)", "cells_in_the_ending": 1, "outer_planes_before_relaxing": "Te, Te at 1.0 Å, Te at 2.1 Å", "note": "The lattice lengths are the unstrained crystal's, and the bare levels the strained film's.", "hse06_gap_eV": 0.41, "r2scan_rvv10_gap_without_spin_orbit_coupling_eV": 0.34, "spin_orbit_coupling_included": true, "bare_ionisation_energy_eV": 4.61, "bare_electron_affinity_eV": 4.2}, "fit": "4 cells of Te(10-10) on 5 of InN(10-10), with [0001] along [0001], in 101.3 Å² and 232 atoms; the film is strained by −0.9% and −3.8% in the plane and +4.0% along its normal", "values": {"valence_offset_eV": 1.4, "conduction_offset_eV": 1.13, "work_of_separation_J_per_m2": 0.95, "shortest_distance_across_A": 2.16, "interface_dipole_eV": 0.11, "alignment": "a broken gap (type III), with the lower conduction edge in InN and the higher valence edge in Te"}, "standard_errors": {"valence_offset_eV": 0.2, "conduction_offset_eV": 0.2, "interface_dipole_eV": 0.2}, "definitions": {"valence_offset_eV": "The film's valence edge less the substrate's.", "conduction_offset_eV": "The film's conduction edge less the substrate's.", "work_of_separation_J_per_m2": "The energy to part the interface into two relaxed slabs, with the film still strained.", "shortest_distance_across_A": "The shortest distance between an atom of the substrate and one of the film.", "interface_dipole_eV": "How far joining raises the film's levels against the substrate's, from where a common vacuum level puts them.", "standard_errors": "Rough allowances for tied endings, a field in a slab, charge in r²SCAN's bands or a semimetal's gap on the k-mesh. They aren't statistical, and leave out the method's own error."}, "search": ["the learned potential PET-MAD, with D3's dispersion, relaxed 32 placings, and has a work of separation of 0.95 J/m² for this one", "InN ends, before relaxing and in one cell of its face, in InN, InN at 1.0 Å", "Te ends, before relaxing and in one cell of its face, in Te, Te at 1.0 Å, Te at 2.1 Å", "Te is chiral, and the search may have laid it in either hand"], "other_endings": [], "bonding": "shortest distance across 2.16 Å (Te–N, the film's atom first); contacts within 1.17 times their covalent radii and 0.7 Å of both atoms' shortest: Te–N 4.9 per nm² at 2.16–2.39 Å, Te–In 3.9 per nm² at 2.79–2.97 Å", "structure": {"cell_A": [[0.0, 5.723, 0.0], [-17.702, 0.0, 0.0], [0.0, 0.0, 60.48]], "symbols": "In N In N In N In N In N In N In N In N In N In N In N In N In N In N In N In N In N In N In N In N In N In N In N In N In N In N In N In N In N In N In N In N In N In N In N In N In N In N In N In N In N In N In N In N In N In N In N In N In N In N In N In N In N In N In N In N In N In N In N In N In N In N In N In N In N In N In N In N In N In N In N In N In N In N In N In N In N In N In N In N Te Te Te Te Te Te Te Te Te Te Te Te Te Te Te Te Te Te Te Te Te Te Te Te Te Te Te Te Te Te Te Te Te Te Te Te Te Te Te Te Te Te Te Te Te Te Te Te Te Te Te Te Te Te Te Te Te Te Te Te Te Te Te Te Te Te Te Te Te Te Te Te", "substrate_atoms": 160, "positions_from_the_learned_potential_A": [[-12.39, 5.55, 6.97], [-12.39, 3.54, 6.68], [-14.16, 2.88, 7.61], [-14.16, 0.72, 7.69], [-10.62, 5.71, 9.8], [-10.62, 3.56, 9.73], [-12.39, 2.89, 10.75], [-12.39, 0.71, 10.76], [-12.39, 0.01, 12.8], [-12.39, 3.57, 12.8], [-14.16, 2.87, 13.82], [-14.16, 0.7, 13.82], [-10.62, 0.01, 15.87], [-10.62, 3.57, 15.87], [-12.39, 2.87, 16.89], [-12.39, 0.7, 16.89], [-12.39, 0.01, 18.93], [-12.39, 3.57, 18.93], [-14.16, 2.87, 19.96], [-14.16, 0.7, 19.96], [-10.62, 0.01, 22.0], [-10.62, 3.57, 22.0], [-12.39, 2.87, 23.02], [-12.39, 0.7, 23.02], [-12.39, 0.01, 25.04], [-12.39, 3.57, 25.06], [-14.17, 2.86, 26.02], [-14.16, 0.71, 26.05], [-10.59, 0.03, 28.08], [-10.57, 3.58, 28.06], [-12.39, 3.0, 28.95], [-12.39, 0.73, 29.04], [-8.85, 5.55, 6.97], [-8.85, 3.54, 6.68], [-10.62, 2.88, 7.61], [-10.62, 0.72, 7.69], [-7.08, 5.71, 9.8], [-7.08, 3.56, 9.73], [-8.85, 2.89, 10.75], [-8.85, 0.71, 10.76], [-8.85, 0.01, 12.8], [-8.85, 3.57, 12.8], [-10.62, 2.87, 13.82], [-10.62, 0.7, 13.82], [-7.08, 0.01, 15.87], [-7.08, 3.57, 15.87], [-8.85, 2.87, 16.89], [-8.85, 0.7, 16.89], [-8.85, 0.01, 18.93], [-8.85, 3.57, 18.93], [-10.62, 2.87, 19.96], [-10.62, 0.7, 19.96], [-7.08, 0.01, 22.0], [-7.08, 3.57, 22.0], [-8.85, 2.87, 23.02], [-8.85, 0.7, 23.02], [-8.83, 0.01, 25.05], [-8.82, 3.57, 25.07], [-10.6, 2.86, 26.02], [-10.62, 0.7, 26.05], [-7.13, 0.01, 28.15], [-7.09, 3.55, 28.17], [-8.86, 2.84, 29.2], [-8.89, 0.7, 29.17], [-5.31, 5.55, 6.97], [-5.31, 3.54, 6.68], [-7.08, 2.88, 7.61], [-7.08, 0.72, 7.69], [-3.54, 5.71, 9.8], [-3.54, 3.56, 9.73], [-5.31, 2.89, 10.75], [-5.31, 0.71, 10.76], [-5.31, 0.01, 12.8], [-5.31, 3.57, 12.8], [-7.08, 2.87, 13.82], [-7.08, 0.7, 13.82], [-3.54, 0.01, 15.87], [-3.54, 3.57, 15.87], [-5.31, 2.87, 16.89], [-5.31, 0.7, 16.89], [-5.31, 0.01, 18.93], [-5.31, 3.57, 18.93], [-7.08, 2.87, 19.96], [-7.08, 0.7, 19.96], [-3.54, 0.01, 22.0], [-3.54, 3.57, 22.0], [-5.31, 2.87, 23.02], [-5.31, 0.7, 23.02], [-5.31, 0.01, 25.06], [-5.31, 3.56, 25.08], [-7.07, 2.86, 26.09], [-7.08, 0.69, 26.11], [-3.53, 0.02, 28.15], [-3.53, 3.56, 28.17], [-5.31, 2.89, 29.19], [-5.32, 0.73, 29.16], [-1.77, 5.55, 6.97], [-1.77, 3.54, 6.68], [-3.54, 2.88, 7.61], [-3.54, 0.72, 7.69], [-0.0, 5.71, 9.8], [-0.0, 3.56, 9.73], [-1.77, 2.89, 10.75], [-1.77, 0.71, 10.76], [-1.77, 0.01, 12.8], [-1.77, 3.57, 12.8], [-3.54, 2.87, 13.82], [-3.54, 0.7, 13.82], [-0.0, 0.01, 15.87], [-0.0, 3.57, 15.87], [-1.77, 2.87, 16.89], [-1.77, 0.7, 16.89], [-1.77, 0.01, 18.93], [-1.77, 3.57, 18.93], [-3.54, 2.87, 19.96], [-3.54, 0.7, 19.96], [-0.0, 0.01, 22.0], [-0.0, 3.57, 22.0], [-1.77, 2.87, 23.02], [-1.77, 0.7, 23.02], [-1.77, 0.01, 25.06], [-1.77, 3.57, 25.08], [-3.54, 2.87, 26.09], [-3.54, 0.7, 26.11], [-17.65, 0.02, 28.16], [-17.68, 3.56, 28.15], [-1.75, 2.89, 29.19], [-1.75, 0.73, 29.16], [-15.93, 5.55, 6.97], [-15.93, 3.54, 6.68], [-0.0, 2.88, 7.61], [-0.0, 0.72, 7.69], [-14.16, 5.71, 9.8], [-14.16, 3.56, 9.73], [-15.93, 2.89, 10.75], [-15.93, 0.71, 10.76], [-15.93, 0.01, 12.8], [-15.93, 3.57, 12.8], [-17.7, 2.87, 13.82], [-17.7, 0.7, 13.82], [-14.16, 0.01, 15.87], [-14.16, 3.57, 15.87], [-15.93, 2.87, 16.89], [-15.93, 0.7, 16.89], [-15.93, 0.01, 18.93], [-15.93, 3.57, 18.93], [-17.7, 2.87, 19.96], [-17.7, 0.7, 19.96], [-14.16, 0.01, 22.0], [-14.16, 3.57, 22.0], [-15.93, 2.87, 23.02], [-15.93, 0.7, 23.02], [-15.95, 0.01, 25.05], [-15.95, 3.57, 25.06], [-0.0, 2.87, 26.09], [-0.0, 0.7, 26.11], [-14.19, 0.03, 28.09], [-14.19, 3.59, 28.05], [-15.91, 2.85, 29.19], [-15.89, 0.72, 29.17], [-3.8, 3.57, 53.8], [-2.06, 1.61, 52.83], [-3.86, 5.41, 51.69], [-1.66, 3.34, 49.68], [-4.31, 1.39, 48.62], [-1.69, 5.2, 47.56], [-3.89, 3.31, 45.66], [-2.1, 1.39, 44.6], [-3.91, 5.2, 43.54], [-1.68, 3.31, 41.64], [-4.31, 1.39, 40.57], [-1.69, 5.2, 39.51], [-3.89, 3.31, 37.62], [-2.1, 1.39, 36.55], [-3.85, 5.19, 35.49], [-1.43, 3.3, 33.43], [-3.57, 1.5, 32.41], [-1.58, 5.19, 31.05], [-8.23, 3.57, 53.8], [-6.49, 1.61, 52.83], [-8.28, 5.41, 51.69], [-6.09, 3.34, 49.68], [-8.74, 1.39, 48.62], [-6.12, 5.2, 47.56], [-8.32, 3.31, 45.66], [-6.52, 1.39, 44.6], [-8.33, 5.2, 43.54], [-6.11, 3.31, 41.64], [-8.74, 1.39, 40.57], [-6.12, 5.2, 39.51], [-8.32, 3.31, 37.62], [-6.52, 1.39, 36.55], [-8.23, 5.14, 35.42], [-5.65, 3.28, 33.42], [-7.77, 1.41, 32.45], [-5.5, 5.2, 31.05], [-12.65, 3.57, 53.8], [-10.91, 1.61, 52.83], [-12.71, 5.41, 51.69], [-10.52, 3.34, 49.68], [-13.16, 1.39, 48.62], [-10.54, 5.2, 47.56], [-12.75, 3.31, 45.66], [-10.95, 1.39, 44.6], [-12.76, 5.2, 43.54], [-10.53, 3.31, 41.64], [-13.16, 1.39, 40.57], [-10.54, 5.2, 39.51], [-12.75, 3.31, 37.62], [-10.95, 1.39, 36.55], [-12.68, 5.14, 35.47], [-9.91, 3.06, 33.27], [-12.38, 1.33, 31.11], [-9.44, 4.96, 31.1], [-17.08, 3.57, 53.8], [-15.34, 1.61, 52.83], [-17.13, 5.41, 51.69], [-14.94, 3.34, 49.68], [-17.59, 1.39, 48.62], [-14.97, 5.2, 47.56], [-17.17, 3.31, 45.66], [-15.38, 1.39, 44.6], [-17.18, 5.2, 43.54], [-14.96, 3.31, 41.64], [-17.59, 1.39, 40.57], [-14.97, 5.2, 39.51], [-17.17, 3.31, 37.62], [-15.38, 1.39, 36.55], [-17.13, 5.18, 35.48], [-14.79, 2.98, 33.16], [-17.07, 1.44, 32.47], [-15.34, 4.94, 31.09]], "relaxed_positions_A": [[-12.39, 5.55, 6.97], [-12.39, 3.54, 6.68], [-14.16, 2.88, 7.61], [-14.16, 0.72, 7.69], [-10.62, 5.71, 9.8], [-10.62, 3.56, 9.73], [-12.39, 2.89, 10.75], [-12.39, 0.71, 10.76], [-12.39, 0.01, 12.8], [-12.39, 3.57, 12.8], [-14.16, 2.87, 13.82], [-14.16, 0.7, 13.82], [-10.62, 0.01, 15.87], [-10.62, 3.57, 15.87], [-12.39, 2.87, 16.89], [-12.39, 0.7, 16.89], [-12.39, 0.01, 18.93], [-12.39, 3.57, 18.93], [-14.16, 2.87, 19.96], [-14.16, 0.7, 19.96], [-10.62, 0.01, 22.0], [-10.62, 3.57, 22.0], [-12.39, 2.87, 23.02], [-12.39, 0.7, 23.02], [-12.39, -0.0, 25.04], [-12.39, 3.56, 25.06], [-14.17, 2.85, 26.04], [-14.16, 0.69, 26.04], [-10.62, 0.02, 28.09], [-10.59, 3.57, 28.08], [-12.39, 2.98, 29.02], [-12.41, 0.74, 29.05], [-8.85, 5.55, 6.97], [-8.85, 3.54, 6.68], [-10.62, 2.88, 7.61], [-10.62, 0.72, 7.69], [-7.08, 5.71, 9.8], [-7.08, 3.56, 9.73], [-8.85, 2.89, 10.75], [-8.85, 0.71, 10.76], [-8.85, 0.01, 12.8], [-8.85, 3.57, 12.8], [-10.62, 2.87, 13.82], [-10.62, 0.7, 13.82], [-7.08, 0.01, 15.87], [-7.08, 3.57, 15.87], [-8.85, 2.87, 16.89], [-8.85, 0.7, 16.89], [-8.85, 0.01, 18.93], [-8.85, 3.57, 18.93], [-10.62, 2.87, 19.96], [-10.62, 0.7, 19.96], [-7.08, 0.01, 22.0], [-7.08, 3.57, 22.0], [-8.85, 2.87, 23.02], [-8.85, 0.7, 23.02], [-8.84, 0.01, 25.06], [-8.83, 3.57, 25.07], [-10.61, 2.86, 26.05], [-10.63, 0.7, 26.05], [-7.13, 0.03, 28.15], [-7.09, 3.57, 28.17], [-8.85, 2.87, 29.23], [-8.9, 0.72, 29.15], [-5.31, 5.55, 6.97], [-5.31, 3.54, 6.68], [-7.08, 2.88, 7.61], [-7.08, 0.72, 7.69], [-3.54, 5.71, 9.8], [-3.54, 3.56, 9.73], [-5.31, 2.89, 10.75], [-5.31, 0.71, 10.76], [-5.31, 0.01, 12.8], [-5.31, 3.57, 12.8], [-7.08, 2.87, 13.82], [-7.08, 0.7, 13.82], [-3.54, 0.01, 15.87], [-3.54, 3.57, 15.87], [-5.31, 2.87, 16.89], [-5.31, 0.7, 16.89], [-5.31, 0.01, 18.93], [-5.31, 3.57, 18.93], [-7.08, 2.87, 19.96], [-7.08, 0.7, 19.96], [-3.54, 0.01, 22.0], [-3.54, 3.57, 22.0], [-5.31, 2.87, 23.02], [-5.31, 0.7, 23.02], [-5.31, 0.02, 25.07], [-5.31, 3.57, 25.08], [-7.08, 2.87, 26.11], [-7.08, 0.7, 26.1], [-3.53, 0.05, 28.16], [-3.53, 3.59, 28.16], [-5.3, 2.92, 29.22], [-5.33, 0.76, 29.15], [-1.77, 5.55, 6.97], [-1.77, 3.54, 6.68], [-3.54, 2.88, 7.61], [-3.54, 0.72, 7.69], [-0.0, 5.71, 9.8], [-0.0, 3.56, 9.73], [-1.77, 2.89, 10.75], [-1.77, 0.71, 10.76], [-1.77, 0.01, 12.8], [-1.77, 3.57, 12.8], [-3.54, 2.87, 13.82], [-3.54, 0.7, 13.82], [0.0, 0.01, 15.87], [0.0, 3.57, 15.87], [-1.77, 2.87, 16.89], [-1.77, 0.7, 16.89], [-1.77, 0.01, 18.93], [-1.77, 3.57, 18.93], [-3.54, 2.87, 19.96], [-3.54, 0.7, 19.96], [0.0, 0.01, 22.0], [0.0, 3.57, 22.0], [-1.77, 2.87, 23.02], [-1.77, 0.7, 23.02], [-1.77, 0.01, 25.07], [-1.77, 3.57, 25.08], [-3.54, 2.88, 26.1], [-3.54, 0.71, 26.11], [-17.66, 0.02, 28.15], [-17.68, 3.56, 28.15], [-1.76, 2.92, 29.22], [-1.74, 0.76, 29.16], [-15.93, 5.55, 6.97], [-15.93, 3.54, 6.68], [0.0, 2.88, 7.61], [-0.0, 0.72, 7.69], [-14.16, 5.71, 9.8], [-14.16, 3.56, 9.73], [-15.93, 2.89, 10.75], [-15.93, 0.71, 10.76], [-15.93, 0.01, 12.8], [-15.93, 3.57, 12.8], [-17.7, 2.87, 13.82], [-17.7, 0.7, 13.82], [-14.16, 0.01, 15.87], [-14.16, 3.57, 15.87], [-15.93, 2.87, 16.89], [-15.93, 0.7, 16.89], [-15.93, 0.01, 18.93], [-15.93, 3.57, 18.93], [-17.7, 2.87, 19.96], [-17.7, 0.7, 19.96], [-14.16, 0.01, 22.0], [-14.16, 3.57, 22.0], [-15.93, 2.87, 23.02], [-15.93, 0.7, 23.02], [-15.95, 0.0, 25.05], [-15.95, 3.56, 25.06], [-0.0, 2.86, 26.1], [0.0, 0.7, 26.1], [-14.18, 0.01, 28.07], [-14.19, 3.56, 28.07], [-15.92, 2.86, 29.22], [-15.88, 0.7, 29.17], [-3.75, 3.48, 53.74], [-2.01, 1.53, 52.77], [-3.81, 5.33, 51.63], [-1.61, 3.26, 49.63], [-4.26, 1.31, 48.56], [-1.64, 5.12, 47.5], [-3.84, 3.22, 45.61], [-2.05, 1.31, 44.54], [-3.86, 5.12, 43.48], [-1.63, 3.22, 41.58], [-4.26, 1.31, 40.52], [-1.64, 5.12, 39.46], [-3.84, 3.22, 37.56], [-2.05, 1.31, 36.49], [-3.83, 5.1, 35.44], [-1.41, 3.36, 33.45], [-3.6, 1.53, 32.41], [-1.57, 5.24, 31.06], [-8.18, 3.48, 53.74], [-6.44, 1.53, 52.77], [-8.23, 5.33, 51.63], [-6.04, 3.26, 49.63], [-8.69, 1.31, 48.56], [-6.07, 5.12, 47.5], [-8.27, 3.22, 45.61], [-6.48, 1.31, 44.54], [-8.28, 5.12, 43.48], [-6.06, 3.22, 41.58], [-8.69, 1.31, 40.52], [-6.07, 5.12, 39.46], [-8.27, 3.22, 37.56], [-6.48, 1.31, 36.49], [-8.22, 5.06, 35.39], [-5.66, 3.33, 33.43], [-7.81, 1.55, 32.48], [-5.52, 5.27, 31.05], [-12.6, 3.48, 53.74], [-10.86, 1.53, 52.77], [-12.66, 5.33, 51.63], [-10.47, 3.26, 49.63], [-13.11, 1.31, 48.56], [-10.5, 5.12, 47.5], [-12.7, 3.22, 45.61], [-10.9, 1.31, 44.54], [-12.71, 5.12, 43.48], [-10.48, 3.22, 41.58], [-13.11, 1.31, 40.52], [-10.5, 5.12, 39.46], [-12.7, 3.22, 37.56], [-10.9, 1.31, 36.49], [-12.67, 5.07, 35.43], [-10.02, 3.1, 33.22], [-12.48, 1.18, 31.16], [-9.43, 5.08, 31.04], [-17.03, 3.48, 53.74], [-15.29, 1.53, 52.77], [-17.08, 5.33, 51.63], [-14.89, 3.26, 49.63], [-17.54, 1.31, 48.56], [-14.92, 5.12, 47.5], [-17.12, 3.22, 45.61], [-15.33, 1.31, 44.54], [-17.13, 5.12, 43.48], [-14.91, 3.22, 41.58], [-17.54, 1.31, 40.52], [-14.92, 5.12, 39.46], [-17.12, 3.22, 37.56], [-15.33, 1.31, 36.49], [-17.08, 5.08, 35.42], [-14.62, 2.95, 33.08], [-17.05, 1.59, 32.49], [-15.39, 5.06, 31.0]], "largest_force_eV_per_A": 0.065}, "notes_on_the_results": {"warnings": ["r²SCAN all but closes InN's gap, so its edges are less sure.", "In r²SCAN's narrower gaps the two crystals' bands overlap, so charge that passes between them may make the offsets too small.", "The joined cell has rearranged, moving an atom of Te in Te by 1.5 Å, and another search could end elsewhere."]}, "run_times": ["structure search with the learned potential PET-MAD and D3 (232 atoms): 388 s on 16 vCPUs (AMD EPYC).", "r²SCAN+rVV10 potentials and edges of a bulk crystal in our DFT code, 2 runs (3 to 4 atoms): 4 s each on 16 vCPUs (AMD EPYC).", "HSE06 band edges of a bulk crystal in our DFT code, 2 runs (3 to 4 atoms): 6 to 7 s each on 16 vCPUs (AMD EPYC).", "r²SCAN+rVV10 relaxation of a slab in our DFT code (232 atoms): 985 s on 60 vCPUs (Intel Xeon).", "r²SCAN+rVV10 single point of a slab in our DFT code (232 atoms): 374 s on 60 vCPUs (Intel Xeon).", "r²SCAN+rVV10 relaxation of a slab in our DFT code, 2 runs (72 to 160 atoms): 270 to 350 s each on 16 vCPUs (Intel Xeon).", "r²SCAN+rVV10 single point of a slab in our DFT code, 2 runs (72 to 160 atoms): 68 to 209 s each on 16 vCPUs (AMD EPYC, Intel Xeon)."]}